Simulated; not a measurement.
{"material": "F-43m ZnS(110) on P4mm PbTiO₃(100)", "family": "junctions of semiconductors and insulators", "design": {"substrate": "PbTiO3", "film": "ZnS", "fit": 1}, "method": "One abrupt interface between two stoichiometric slabs in vacuum, at 0 K, with the film strained to the substrate. Indices are on the axes of each space group's standard setting. Each crystal was relaxed beforehand in r²SCAN+rVV10 in VASP. The learned potential PET-MAD ranked its faces and endings, and with D3 chose the arrangement, and but for magnetic metals and some other magnets set the film's thinning and inner displacements and each slab's far face, which DFT holds as they are. r²SCAN+rVV10 in our DFT code (PAW, 480 eV, dipole correction) relaxed up to 6 Å on each side of the interface, and the same atoms of each slab alone, for up to three pairs of endings. The values are those of the pair with the highest work of separation less the cost of its two cuts, which is the potential's less what the bare slabs gain in DFT. Band edges are those of the unstrained bulk crystals in HSE06, plus any spin–orbit shift from r²SCAN in VASP, lined up by the atoms' potentials in each slab's middle, and followed to the interface along any field there.", "check_against_measurements": {"summary": "The valence offsets were compared with published measurements on 103 pairs, whatever face was measured, and the conduction offsets on 40, many of them derived from measured gaps. They were 0.91 and 0.93 eV off (root mean square). Half of the valence offsets were within 0.38 eV, but 19 missed by over 1 eV, and the worst by 3.9 eV. Sorted afterwards, those with a face that is said to be made neutral by a partly filled plane, or with a warning of a field, did no better than predicting no change, and those with a gap of over 6 eV were about 1.2 eV off. The work and the dipole are unchecked. About a fifth of the library was added after this comparison: most of its magnets, ordered alloys and semimetals, every crystal of over 24 atoms, and those with Pr, Nd or a noble gas.", "properties": {"valence offset": {"bar": "missed, with a mean error in a change of 0.92 eV, against a bar of 0.35 and 1.76 for predicting no change", "least_change_taken_as_resolved": "0.95 eV"}, "conduction offset": {"bar": "missed, with a mean error in a change of 0.70 eV, against a bar of 0.35 and 1.42 for predicting no change", "least_change_taken_as_resolved": "0.95 eV"}}}, "known_limit": "Our DFT code often warns that a k-mesh, which is shifted off Γ, lacks the crystal's symmetry. For 107 bulk crystals with that warning, the HSE06 gaps were within 0.1 eV of VASP's. Its effect on the slabs is untested.", "warnings": ["Nothing tests how far the two crystals would react in time, or whether this interface could be grown. Other faces, endings or oxygen contents can give very different values."], "substrate": {"formula": "PbTiO3", "space_group": "P4mm", "lattice_lengths_A": [3.895, 3.895, 4.133], "face": "(100)", "cells_in_the_ending": 1, "outer_planes_before_relaxing": "TiO₂, PbO at 1.9 Å", "on_the_relaxed_bare_face": "each element's outermost atom lies at a depth of 0.0 Å for O, 0.2 Å for Ti and 1.7 Å for Pb", "hse06_gap_eV": 2.86, "r2scan_rvv10_gap_without_spin_orbit_coupling_eV": 2.0, "spin_orbit_coupling_included": true, "bare_ionisation_energy_eV": 6.21, "bare_electron_affinity_eV": 3.35}, "film": {"formula": "ZnS", "space_group": "F-43m", "lattice_lengths_A": [5.37, 5.37, 5.37], "face": "(110)", "cells_in_the_ending": 1, "outer_planes_before_relaxing": "ZnS, ZnS at 1.9 Å", "on_the_relaxed_bare_face": "each element's outermost atom lies at a depth of 0.0 Å for S and 0.5 Å for Zn", "note": "The lattice lengths are the unstrained crystal's, and the bare levels the strained film's.", "hse06_gap_eV": 3.4, "r2scan_rvv10_gap_without_spin_orbit_coupling_eV": 2.7, "spin_orbit_coupling_included": true, "bare_ionisation_energy_eV": 6.77, "bare_electron_affinity_eV": 3.37}, "fit": "3 cells of ZnS(110) on 4 of PbTiO₃(100), with [1-10] along [010], in 64.4 Å² and 160 atoms; the film is strained by +2.6% and +2.6% in the plane and −1.7% along its normal", "values": {"valence_offset_eV": 0.57, "conduction_offset_eV": 1.11, "work_of_separation_J_per_m2": 0.74, "shortest_distance_across_A": 2.04, "interface_dipole_eV": 1.13, "alignment": "staggered (type II), with the lower conduction edge in PbTiO₃ and the higher valence edge in ZnS"}, "standard_errors": {}, "definitions": {"valence_offset_eV": "The film's valence edge less the substrate's.", "conduction_offset_eV": "The film's conduction edge less the substrate's.", "work_of_separation_J_per_m2": "The energy to part the interface into two relaxed slabs, with the film still strained.", "shortest_distance_across_A": "The shortest distance between an atom of the substrate and one of the film.", "interface_dipole_eV": "How far joining raises the film's levels against the substrate's, from where a common vacuum level puts them."}, "search": ["the learned potential PET-MAD, with D3's dispersion, relaxed 32 placings of 2 pairs of endings, and has a work of separation of 0.74 J/m² for this one", "PbTiO₃ ends, before relaxing and in one cell of its face, in TiO₂, PbO at 1.9 Å", "ZnS ends, before relaxing and in one cell of its face, in ZnS, ZnS at 1.9 Å"], "other_endings": ["in the same DFT with PbTiO₃ ending in PbO, TiO₂ at 1.9 Å, which ranks 0.36 J/m² behind: valence offset −0.58 eV, conduction offset −0.03 eV, dipole +1.07 eV and work of separation 0.39 J/m², with a bare ionisation energy of 5.13 eV for PbTiO₃ and Zn–O nearest across (its joined cell's furthest atom, of Zn, moved 0.65 Å)"], "bonding": "shortest distance across 2.04 Å (Zn–O, the film's atom first); contacts within 1.17 times their covalent radii and 0.7 Å of both atoms' shortest: Zn–O 4.7 per nm² at 2.04–2.18 Å, S–Ti 4.7 per nm² at 2.46–2.66 Å", "structure": {"cell_A": [[3.895, 0.0, 0.0], [0.0, 16.532, 0.0], [0.0, 0.0, 50.4]], "symbols": "Pb O Ti O O Pb O Ti O O Pb O Ti O O Pb O Ti O O Pb O Ti O O Pb O Ti O O Pb O Ti O O Pb O Ti O O Pb O Ti O O Pb O Ti O O Pb O Ti O O Pb O Ti O O Pb O Ti O O Pb O Ti O O Pb O Ti O O Pb O Ti O O Pb O Ti O O Pb O Ti O O Pb O Ti O O Pb O Ti O O Zn S Zn S Zn S Zn S Zn S Zn S Zn S Zn S Zn S Zn S Zn S Zn S Zn S Zn S Zn S Zn S Zn S Zn S Zn S Zn S Zn S Zn S Zn S Zn S Zn S Zn S Zn S Zn S Zn S Zn S", "substrate_atoms": 100, "positions_from_the_learned_potential_A": [[0.01, 16.36, 6.97], [1.95, 2.58, 6.96], [1.95, 2.21, 8.81], [1.94, 0.44, 8.82], [3.89, 2.58, 8.84], [0.01, 16.52, 10.84], [1.94, 2.56, 10.81], [1.95, 2.23, 12.75], [1.95, 0.44, 12.75], [0.0, 2.54, 12.75], [0.0, 0.02, 14.7], [1.95, 2.54, 14.7], [1.95, 2.23, 16.64], [1.95, 0.44, 16.64], [0.0, 2.54, 16.64], [0.0, 0.02, 18.59], [1.95, 2.54, 18.59], [1.96, 2.2, 20.47], [1.98, 0.46, 20.49], [0.01, 2.59, 20.51], [0.08, 0.01, 22.45], [1.94, 2.6, 22.41], [1.97, 2.27, 24.21], [2.06, 0.54, 23.95], [0.07, 2.31, 24.78], [0.01, 3.96, 6.97], [1.95, 6.71, 6.96], [1.95, 6.35, 8.81], [1.94, 4.57, 8.82], [3.89, 6.71, 8.84], [0.01, 4.12, 10.84], [1.94, 6.69, 10.81], [1.95, 6.36, 12.75], [1.95, 4.58, 12.75], [0.0, 6.68, 12.75], [0.0, 4.15, 14.7], [1.95, 6.68, 14.7], [1.95, 6.36, 16.64], [1.95, 4.58, 16.64], [0.0, 6.68, 16.64], [0.0, 4.15, 18.59], [1.95, 6.68, 18.59], [1.95, 6.46, 20.54], [1.94, 4.65, 20.54], [3.88, 6.67, 20.57], [0.04, 4.31, 22.26], [1.91, 6.61, 22.54], [1.95, 6.13, 24.41], [1.98, 4.41, 24.21], [3.85, 6.59, 24.6], [0.01, 8.09, 6.97], [1.95, 10.85, 6.96], [1.95, 10.48, 8.81], [1.94, 8.7, 8.82], [3.89, 10.84, 8.84], [0.01, 8.25, 10.84], [1.94, 10.82, 10.81], [1.95, 10.5, 12.75], [1.95, 8.71, 12.75], [0.0, 10.81, 12.75], [0.0, 8.28, 14.7], [1.95, 10.81, 14.7], [1.95, 10.5, 16.64], [1.95, 8.71, 16.64], [0.0, 10.81, 16.64], [0.0, 8.28, 18.59], [1.95, 10.81, 18.59], [1.9, 10.51, 20.57], [1.92, 8.71, 20.58], [3.87, 10.8, 20.57], [3.87, 8.29, 22.73], [1.87, 10.87, 22.54], [1.9, 10.36, 24.46], [1.88, 8.62, 24.46], [3.78, 10.7, 24.37], [0.01, 12.23, 6.97], [1.95, 14.98, 6.96], [1.95, 14.61, 8.81], [1.94, 12.84, 8.82], [3.89, 14.98, 8.84], [0.01, 12.38, 10.84], [1.94, 14.96, 10.81], [1.95, 14.63, 12.75], [1.95, 12.84, 12.75], [0.0, 14.94, 12.75], [0.0, 12.41, 14.7], [1.95, 14.94, 14.7], [1.95, 14.63, 16.64], [1.95, 12.84, 16.64], [0.0, 14.94, 16.64], [0.0, 12.41, 18.59], [1.95, 14.94, 18.59], [1.97, 14.56, 20.55], [1.96, 12.79, 20.52], [0.03, 14.9, 20.48], [3.78, 12.41, 22.65], [2.04, 14.82, 22.47], [2.03, 14.94, 24.44], [2.31, 13.25, 24.93], [0.16, 15.15, 24.38], [1.8, 9.28, 42.9], [3.75, 8.25, 43.44], [3.75, 12.41, 41.56], [1.8, 11.07, 41.49], [1.8, 9.66, 39.6], [3.75, 8.31, 39.64], [3.75, 6.91, 37.76], [1.8, 11.08, 37.76], [1.8, 9.66, 35.89], [3.75, 8.32, 35.89], [3.75, 12.42, 34.03], [1.8, 11.08, 34.02], [1.8, 9.66, 32.16], [3.75, 8.32, 32.16], [3.75, 12.44, 30.27], [1.8, 11.12, 30.35], [1.75, 9.72, 28.52], [3.71, 8.43, 28.48], [3.4, 12.48, 26.46], [1.53, 11.14, 26.75], [1.8, 3.77, 42.9], [3.75, 2.74, 43.44], [3.75, 6.9, 41.56], [1.8, 5.56, 41.49], [1.8, 4.15, 39.6], [3.75, 2.8, 39.64], [3.75, 1.4, 37.76], [1.8, 5.57, 37.76], [1.8, 4.15, 35.89], [3.75, 2.81, 35.89], [3.75, 6.91, 34.03], [1.8, 5.57, 34.02], [1.8, 4.15, 32.16], [3.75, 2.81, 32.16], [3.74, 6.9, 30.29], [1.8, 5.55, 30.3], [1.85, 4.05, 28.47], [3.81, 2.75, 28.33], [3.82, 6.95, 26.74], [1.86, 5.78, 26.88], [1.8, 14.79, 42.9], [3.75, 13.76, 43.44], [3.75, 1.39, 41.56], [1.8, 0.05, 41.49], [1.8, 15.17, 39.6], [3.75, 13.82, 39.64], [3.75, 12.42, 37.76], [1.8, 0.06, 37.76], [1.8, 15.17, 35.89], [3.75, 13.83, 35.89], [3.75, 1.4, 34.03], [1.8, 0.06, 34.02], [1.8, 15.17, 32.16], [3.75, 13.83, 32.16], [3.75, 1.4, 30.27], [1.8, 0.07, 30.32], [1.81, 15.14, 28.51], [3.74, 13.83, 28.39], [0.03, 1.19, 26.52], [1.98, 16.44, 26.63]], "relaxed_positions_A": [[0.01, 16.36, 6.97], [1.95, 2.58, 6.96], [1.95, 2.21, 8.81], [1.94, 0.44, 8.82], [3.89, 2.58, 8.84], [0.01, 16.52, 10.84], [1.94, 2.56, 10.81], [1.95, 2.23, 12.75], [1.95, 0.44, 12.75], [0.0, 2.54, 12.75], [0.0, 0.02, 14.7], [1.95, 2.54, 14.7], [1.95, 2.23, 16.64], [1.95, 0.44, 16.64], [0.0, 2.54, 16.64], [0.0, 0.02, 18.59], [1.95, 2.54, 18.59], [1.97, 2.21, 20.48], [1.98, 0.46, 20.49], [0.01, 2.58, 20.51], [0.07, 0.01, 22.45], [1.94, 2.61, 22.41], [1.97, 2.28, 24.22], [2.07, 0.54, 23.95], [0.08, 2.3, 24.8], [0.01, 3.96, 6.97], [1.95, 6.71, 6.96], [1.95, 6.35, 8.81], [1.94, 4.57, 8.82], [3.89, 6.71, 8.84], [0.01, 4.12, 10.84], [1.94, 6.69, 10.81], [1.95, 6.36, 12.75], [1.95, 4.58, 12.75], [0.0, 6.68, 12.75], [0.0, 4.15, 14.7], [1.95, 6.68, 14.7], [1.95, 6.36, 16.64], [1.95, 4.58, 16.64], [0.0, 6.68, 16.64], [0.0, 4.15, 18.59], [1.95, 6.68, 18.59], [1.95, 6.45, 20.53], [1.94, 4.65, 20.54], [3.88, 6.66, 20.57], [0.03, 4.32, 22.27], [1.91, 6.61, 22.54], [1.95, 6.14, 24.41], [1.99, 4.41, 24.21], [3.85, 6.59, 24.59], [0.01, 8.09, 6.97], [1.95, 10.85, 6.96], [1.95, 10.48, 8.81], [1.94, 8.7, 8.82], [3.89, 10.84, 8.84], [0.01, 8.25, 10.84], [1.94, 10.82, 10.81], [1.95, 10.5, 12.75], [1.95, 8.71, 12.75], [0.0, 10.81, 12.75], [0.0, 8.28, 14.7], [1.95, 10.81, 14.7], [1.95, 10.5, 16.64], [1.95, 8.71, 16.64], [0.0, 10.81, 16.64], [0.0, 8.28, 18.59], [1.95, 10.81, 18.59], [1.92, 10.51, 20.57], [1.92, 8.71, 20.58], [3.87, 10.8, 20.57], [3.87, 8.29, 22.72], [1.87, 10.87, 22.55], [1.9, 10.34, 24.45], [1.89, 8.6, 24.46], [3.78, 10.68, 24.36], [0.01, 12.23, 6.97], [1.95, 14.98, 6.96], [1.95, 14.61, 8.81], [1.94, 12.84, 8.82], [3.89, 14.98, 8.84], [0.01, 12.38, 10.84], [1.94, 14.96, 10.81], [1.95, 14.63, 12.75], [1.95, 12.84, 12.75], [0.0, 14.94, 12.75], [0.0, 12.41, 14.7], [1.95, 14.94, 14.7], [1.95, 14.63, 16.64], [1.95, 12.84, 16.64], [0.0, 14.94, 16.64], [0.0, 12.41, 18.59], [1.95, 14.94, 18.59], [1.96, 14.56, 20.54], [1.96, 12.79, 20.52], [0.03, 14.89, 20.48], [3.78, 12.42, 22.64], [2.05, 14.82, 22.47], [2.02, 14.94, 24.43], [2.32, 13.25, 24.92], [0.17, 15.15, 24.38], [1.8, 9.28, 42.92], [3.75, 8.25, 43.46], [3.75, 12.41, 41.58], [1.8, 11.07, 41.51], [1.8, 9.66, 39.62], [3.75, 8.31, 39.66], [3.75, 6.91, 37.78], [1.8, 11.08, 37.78], [1.8, 9.66, 35.91], [3.75, 8.32, 35.91], [3.75, 12.42, 34.04], [1.8, 11.08, 34.04], [1.8, 9.66, 32.18], [3.75, 8.32, 32.18], [3.75, 12.44, 30.28], [1.8, 11.12, 30.37], [1.75, 9.71, 28.53], [3.71, 8.43, 28.49], [3.4, 12.49, 26.47], [1.53, 11.14, 26.75], [1.8, 3.77, 42.92], [3.75, 2.74, 43.46], [3.75, 6.9, 41.58], [1.8, 5.56, 41.51], [1.8, 4.15, 39.62], [3.75, 2.8, 39.66], [3.75, 1.4, 37.78], [1.8, 5.57, 37.78], [1.8, 4.15, 35.91], [3.75, 2.81, 35.91], [3.75, 6.91, 34.04], [1.8, 5.57, 34.04], [1.8, 4.15, 32.18], [3.75, 2.81, 32.18], [3.74, 6.9, 30.3], [1.8, 5.55, 30.31], [1.85, 4.06, 28.48], [3.81, 2.75, 28.35], [3.81, 6.94, 26.74], [1.86, 5.77, 26.88], [1.8, 14.79, 42.92], [3.75, 13.76, 43.46], [3.75, 1.39, 41.58], [1.8, 0.05, 41.51], [1.8, 15.17, 39.62], [3.75, 13.82, 39.66], [3.75, 12.42, 37.78], [1.8, 0.06, 37.78], [1.8, 15.17, 35.91], [3.75, 13.83, 35.91], [3.75, 1.4, 34.04], [1.8, 0.06, 34.04], [1.8, 15.17, 32.18], [3.75, 13.83, 32.18], [3.75, 1.4, 30.29], [1.8, 0.07, 30.34], [1.81, 15.14, 28.53], [3.74, 13.83, 28.4], [0.03, 1.19, 26.53], [1.97, 16.44, 26.63]], "largest_force_eV_per_A": 0.031}, "run_times": ["structure search with the learned potential PET-MAD and D3 (160 atoms): 449 s on 16 vCPUs (AMD EPYC).", "r²SCAN+rVV10 potentials and edges of a bulk crystal in our DFT code, 2 runs (2 to 5 atoms): 4 s each on 16 vCPUs (AMD EPYC).", "HSE06 band edges of a bulk crystal in our DFT code, 2 runs (2 to 5 atoms): 9 to 10 s each on 16 vCPUs (AMD EPYC, Intel Xeon).", "r²SCAN+rVV10 relaxation of a slab in our DFT code, 5 runs (60 to 160 atoms): 43 to 596 s each on 16 vCPUs (AMD EPYC).", "r²SCAN+rVV10 single point of a slab in our DFT code, 5 runs (60 to 160 atoms): 48 to 291 s each on 16 vCPUs (AMD EPYC, Intel Xeon)."]}